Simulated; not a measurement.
{"material": "I-43d Y₂C₃(110) on Fdd2 Au₂O₃(110)", "family": "metals on semiconductors and insulators", "design": {"substrate": "Au2O3", "film": "Y2C3", "fit": 1}, "method": "One abrupt interface between two stoichiometric slabs in vacuum, at 0 K, with the film strained to the substrate. Indices are on the axes of each space group's standard setting. Each crystal was relaxed beforehand in r²SCAN+rVV10 in VASP. The learned potential PET-MAD ranked its faces and endings, and with D3 chose the arrangement, and but for magnetic metals and some other magnets set the film's thinning and inner displacements and each slab's far face, which DFT holds as they are. r²SCAN+rVV10 in our DFT code (PAW, 480 eV, dipole correction) relaxed up to 6 Å on each side of the interface, and the same atoms of each slab alone, for up to three pairs of endings. The values are those of the pair with the highest work of separation less the cost of its two cuts, which is the potential's less what the bare slabs gain in DFT. Band edges are those of the unstrained bulk crystals in HSE06, plus any spin–orbit shift from r²SCAN in VASP, lined up by the atoms' potentials in each slab's middle, and followed to the interface along any field there.", "check_against_measurements": {"summary": "The barriers were compared with published measurements on 249 pairs, whatever face was measured and with a pair's two barriers related by its measured gap, and were 0.45 eV off for electrons and 0.53 for holes (root mean square), with the largest misses on wide gaps. Their differences between two substrates under one metal beat predicting none, though for electrons only narrowly without the gaps of over 5 eV, but those between two metals on one substrate didn't: they were 0.44 eV off against 0.38, though 70% of those measured at 0.2 eV or more had the right sign. The works were compared with those of 62 pairs, mostly from liquid drops on ceramics or glass and then raised by 28% (the median by which the solid metals' calculated surface energies exceed their liquids' measured surface tensions), and were 0.76 J/m² too high on average, most of all on nitrides, SiC and diamond, and their differences were worse than predicting none (1.04 against 0.54 J/m²). The dipole is unchecked. Where two metals' barriers were calculated to differ by 0.65 eV or more, the measured difference was typically a third of that, so a ranking of metals is the calculation's, and may not hold in real contacts. The 25 electron barriers that were calculated at 0.6 eV or less, with 1.5 eV or more for holes, were 0.5 eV too low on average. About a fifth of the library was added after this comparison: most of its magnets, ordered alloys and semimetals, every crystal of over 24 atoms, and those with Pr, Nd or a noble gas. Eleven electron barriers with those metals, seven of them Cr's, were then 0.77 eV off, or 0.43 without Cr on BN, which was 2.2 eV too low. Three more were stopped unfinished.", "properties": {"electron barrier": {"bar": "missed, with an error in a change of substrate of 0.63 eV, against a bar of 0.40 and 1.31 for predicting no change", "least_change_taken_as_resolved": "0.65 eV"}, "hole barrier": {"bar": "missed, with an error in a change of substrate of 0.80 eV, against a bar of 0.40 and 1.71 for predicting no change", "least_change_taken_as_resolved": "0.8 eV"}}, "failed": {"a barrier's change between two metals on one substrate": "an error of 0.44 eV, against a bar of 0.40 and 0.38 for predicting no change", "work of separation": "an error in a change of 1.04 J/m², against a bar of 0.45 and 0.54 for predicting no change"}}, "known_limit": "Against measurements of liquid metals on crystals with a gap, this method's works of separation did worse than predicting no change. They are those of ideal, clean faces, and can be many times the measured ones, above all on diamond, SiC and nitrides. Our DFT code often warns that a k-mesh, which is shifted off Γ, lacks the crystal's symmetry. For 107 bulk crystals with that warning, the HSE06 gaps were within 0.1 eV of VASP's. Its effect on the slabs is untested.", "warnings": ["Nothing tests how far the two crystals would react in time, or whether this interface could be grown. Other faces, endings or oxygen contents can give very different values."], "caution": "Some of these results are doubtful; see the notes after them.", "substrate": {"formula": "Au2O3", "space_group": "Fdd2", "lattice_lengths_A": [10.542, 12.862, 3.847], "face": "(110)", "cells_in_the_ending": 1, "outer_planes_before_relaxing": "O, Au at 0.7 Å, AuO₂ at 1.4 Å, AuO₂ at 2.7 Å (the cut goes through a plane of O₂, and leaves it partly filled, with O)", "on_the_relaxed_bare_face": "each element's outermost atom lies at a depth of 0.0 Å for O and 0.4 Å for Au", "hse06_gap_eV": 2.5, "r2scan_rvv10_gap_without_spin_orbit_coupling_eV": 1.28, "spin_orbit_coupling_included": true, "bare_ionisation_energy_eV": 7.32, "bare_electron_affinity_eV": 4.82}, "film": {"formula": "Y2C3", "space_group": "I-43d", "lattice_lengths_A": [8.221, 8.221, 8.221], "face": "(110)", "cells_in_the_ending": 1, "outer_planes_before_relaxing": "Y₂C, Y at 0.6 Å, C₃ at 1.4 Å, C at 1.7 Å", "on_the_relaxed_bare_face": "each element's outermost atom lies at a depth of 0.0 Å for Y and 0.2 Å for C", "note": "The lattice lengths are the unstrained crystal's, and the bare levels the strained film's.", "bare_work_function_eV": 2.96}, "fit": "2 cells of Y₂C₃(110) on 3 of Au₂O₃(110), with [001] along [1-10], in 96.0 Å² and 260 atoms; the film is strained by +1.1% and −0.7% in the plane and +0.6% along its normal", "values": {"electron_barrier_eV": 1.05, "hole_barrier_eV": 1.45, "work_of_separation_J_per_m2": 6.77, "shortest_distance_across_A": 2.09, "interface_dipole_eV": -2.9}, "standard_errors": {}, "definitions": {"electron_barrier_eV": "The substrate's conduction edge less the Fermi level.", "hole_barrier_eV": "The Fermi level less the substrate's valence edge.", "work_of_separation_J_per_m2": "The energy to part the interface into two relaxed slabs, with the film still strained.", "shortest_distance_across_A": "The shortest distance between an atom of the substrate and one of the film.", "interface_dipole_eV": "How far joining raises the film's levels against the substrate's, from where a common vacuum level puts them."}, "search": ["the learned potential PET-MAD, with D3's dispersion, relaxed 96 placings of 3 pairs of endings, and has a work of separation of 6.67 J/m² for this one", "Au₂O₃ ends, before relaxing and in one cell of its face, in O, Au at 0.7 Å, AuO₂ at 1.4 Å, AuO₂ at 2.7 Å (the cut goes through a plane of O₂, and leaves it partly filled, with O)", "Y₂C₃ ends, before relaxing and in one cell of its face, in Y₂C, Y at 0.6 Å, C₃ at 1.4 Å, C at 1.7 Å"], "other_endings": ["in the same DFT with Y₂C₃ ending in YC, Y at 0.6 Å, C₃ at 1.4 Å, C at 1.7 Å (the cut goes through a plane of Y₂C₂, and leaves it partly filled, with YC), which ranks 0.82 J/m² behind: electron barrier 1.36 eV, hole barrier 1.14 eV, dipole −3.83 eV and work of separation 6.10 J/m², with a bare work function of 2.35 eV for Y₂C₃ and C–Au nearest across (its joined cell's furthest atom, of Au, moved 2.37 Å; less sure, for states deep in a bare slab's gap, a rearranged joined cell, the start of a reaction or of mixing and a slab that may have changed form)"], "bonding": "shortest distance across 2.09 Å (Y–O, the film's atom first); contacts within 1.17 times their covalent radii and 0.7 Å of both atoms' shortest: Y–O 19.8 per nm² at 2.09–2.39 Å, C–Au 1.0 per nm² at 2.19 Å, Y–Au 6.3 per nm² at 2.79–3.39 Å", "structure": {"cell_A": [[0.0, 8.315, 0.0], [-11.54, 0.0, 0.0], [0.0, 0.0, 50.4]], "symbols": "O Au O Au O O Au O Au O O Au O Au O O Au O Au O O Au O Au O O Au O Au O O Au O Au O O Au O Au O O Au O Au O O Au O Au O O Au O Au O O Au O Au O O Au O Au O O Au O Au O O Au O Au O O Au O Au O O Au O Au O O Au O Au O O Au O Au O O Au O Au O O Au O Au O O Au O Au O O Au O Au O O Au O Au O O Au O Au O O Au O Au O O Au O Au O O Au O Au O O Au O Au O O Au O Au O O Au O Au O O Au O Au O O Au O Au O O Au O Au O O Au O Au O O Au O Au O C Y C C C C Y C Y Y C Y C C C C Y C Y Y C Y C C C C Y C Y Y C Y C C C C Y C Y Y C Y C C C C Y C Y Y C Y C C C C Y C Y Y C Y C C C C Y C Y Y C Y C C C C Y C Y Y", "substrate_atoms": 180, "positions_from_the_learned_potential_A": [[-7.53, 3.61, 6.88], [-3.53, 5.36, 7.78], [-4.33, 1.01, 8.02], [-4.94, 2.86, 8.2], [-5.46, 5.01, 8.24], [-7.21, 6.81, 9.26], [-6.83, 0.48, 9.38], [-6.31, 2.39, 9.64], [-5.8, 5.62, 10.2], [-5.54, 0.02, 10.83], [-4.56, 4.24, 10.84], [-5.8, 2.88, 11.55], [-6.26, 6.02, 12.1], [-6.75, 7.96, 12.31], [-7.21, 1.62, 12.37], [-5.29, 3.5, 13.42], [-4.83, 5.48, 13.48], [-4.33, 7.42, 13.72], [-3.87, 2.24, 14.22], [-7.43, 5.05, 14.94], [-6.47, 0.89, 14.94], [-3.87, 7.87, 15.65], [-4.33, 2.68, 16.15], [-4.83, 4.62, 16.39], [-5.29, 6.6, 16.45], [-7.21, 0.16, 17.5], [-6.75, 2.14, 17.56], [-6.25, 4.08, 17.79], [-5.79, 7.21, 18.3], [-5.51, 1.71, 19.01], [-4.55, 5.87, 19.01], [-5.79, 4.52, 19.72], [-6.25, 7.66, 20.23], [-6.75, 1.28, 20.47], [-7.21, 3.26, 20.53], [-5.29, 5.14, 21.57], [-4.83, 7.12, 21.63], [-4.33, 0.74, 21.87], [-3.87, 3.87, 22.38], [-7.43, 6.68, 23.09], [-6.47, 2.53, 23.09], [-3.87, 1.18, 23.8], [-4.33, 4.32, 24.31], [-4.83, 6.25, 24.54], [-5.29, 8.23, 24.6], [-7.15, 1.76, 25.65], [-6.73, 3.74, 25.66], [-6.26, 5.68, 25.91], [-5.72, 0.47, 26.48], [-5.36, 3.29, 27.01], [-4.52, 7.4, 27.18], [-5.78, 6.03, 27.84], [-5.98, 0.93, 28.41], [-6.42, 2.86, 28.58], [-7.1, 4.72, 28.6], [-5.39, 6.43, 29.74], [-4.66, 8.27, 30.0], [-3.71, 1.78, 30.57], [-4.28, 6.9, 32.25], [-6.61, 4.53, 31.78], [-3.68, 3.61, 6.88], [-11.22, 5.36, 7.78], [-0.49, 1.01, 8.02], [-1.09, 2.86, 8.2], [-1.61, 5.01, 8.24], [-3.37, 6.81, 9.26], [-2.99, 0.48, 9.38], [-2.47, 2.39, 9.64], [-1.96, 5.62, 10.2], [-1.69, 0.02, 10.83], [-0.71, 4.24, 10.84], [-1.95, 2.88, 11.55], [-2.41, 6.02, 12.1], [-2.91, 7.96, 12.31], [-3.36, 1.62, 12.37], [-1.44, 3.5, 13.42], [-0.98, 5.48, 13.48], [-0.48, 7.42, 13.72], [-0.02, 2.24, 14.22], [-3.59, 5.05, 14.94], [-2.62, 0.89, 14.94], [-0.02, 7.87, 15.65], [-0.48, 2.68, 16.15], [-0.98, 4.62, 16.39], [-1.44, 6.6, 16.45], [-3.36, 0.16, 17.5], [-2.91, 2.14, 17.56], [-2.4, 4.08, 17.79], [-1.94, 7.21, 18.3], [-1.66, 1.71, 19.01], [-0.7, 5.87, 19.01], [-1.94, 4.52, 19.72], [-2.4, 7.66, 20.23], [-2.91, 1.28, 20.47], [-3.36, 3.26, 20.53], [-1.44, 5.14, 21.57], [-0.98, 7.12, 21.63], [-0.48, 0.74, 21.87], [-0.02, 3.87, 22.38], [-3.59, 6.68, 23.09], [-2.62, 2.53, 23.09], [-0.02, 1.18, 23.8], [-0.48, 4.32, 24.31], [-0.98, 6.25, 24.54], [-1.44, 8.23, 24.6], [-3.36, 1.77, 25.65], [-2.94, 3.77, 25.75], [-2.44, 5.68, 25.85], [-1.98, 0.49, 26.47], [-1.81, 3.37, 27.34], [-0.83, 7.46, 27.29], [-2.33, 6.32, 28.02], [-2.53, 0.82, 28.34], [-2.82, 2.65, 28.87], [-3.1, 4.54, 29.72], [-0.66, 7.68, 30.83], [-11.25, 1.08, 30.72], [-10.46, 2.89, 30.86], [-1.07, 4.81, 29.74], [-2.72, 3.87, 32.58], [-11.37, 3.61, 6.88], [-7.38, 5.36, 7.78], [-8.18, 1.01, 8.02], [-8.79, 2.86, 8.2], [-9.3, 5.01, 8.24], [-11.06, 6.81, 9.26], [-10.68, 0.48, 9.38], [-10.16, 2.39, 9.64], [-9.65, 5.62, 10.2], [-9.38, 0.02, 10.83], [-8.41, 4.24, 10.84], [-9.64, 2.88, 11.55], [-10.1, 6.02, 12.1], [-10.6, 7.96, 12.31], [-11.06, 1.62, 12.37], [-9.14, 3.5, 13.42], [-8.68, 5.48, 13.48], [-8.17, 7.42, 13.72], [-7.72, 2.24, 14.22], [-11.28, 5.05, 14.94], [-10.32, 0.89, 14.94], [-7.72, 7.87, 15.65], [-8.17, 2.68, 16.15], [-8.68, 4.62, 16.39], [-9.14, 6.6, 16.45], [-11.06, 0.16, 17.5], [-10.6, 2.14, 17.56], [-10.1, 4.08, 17.79], [-9.64, 7.21, 18.3], [-9.36, 1.71, 19.01], [-8.39, 5.87, 19.01], [-9.64, 4.52, 19.72], [-10.1, 7.66, 20.23], [-10.6, 1.28, 20.47], [-11.06, 3.26, 20.53], [-9.14, 5.14, 21.57], [-8.68, 7.12, 21.63], [-8.17, 0.74, 21.87], [-7.72, 3.87, 22.38], [-11.28, 6.68, 23.09], [-10.32, 2.53, 23.09], [-7.72, 1.18, 23.8], [-8.17, 4.32, 24.31], [-8.68, 6.25, 24.54], [-9.14, 8.23, 24.6], [-11.07, 1.86, 25.64], [-10.63, 3.85, 25.72], [-10.09, 5.79, 25.99], [-9.62, 0.65, 26.44], [-9.28, 3.48, 27.07], [-8.35, 7.64, 27.14], [-9.59, 6.33, 27.89], [-9.88, 1.25, 28.36], [-10.09, 3.16, 28.79], [-10.62, 5.09, 29.35], [-9.05, 7.0, 29.78], [-8.2, 0.49, 30.05], [-7.41, 2.31, 30.24], [-7.66, 5.79, 30.63], [-10.05, 4.66, 32.74], [-4.48, 7.9, 43.52], [-9.56, 1.47, 43.42], [-4.98, 0.65, 43.08], [-7.78, 0.01, 42.59], [-2.5, 2.99, 42.48], [-11.4, 0.5, 42.38], [-0.74, 6.21, 41.82], [-0.48, 0.34, 41.24], [-3.13, 0.8, 41.32], [-0.23, 2.88, 41.3], [-3.28, 6.45, 41.27], [-9.55, 8.16, 40.53], [-2.61, 6.65, 40.12], [-5.29, 0.61, 39.98], [-10.82, 6.1, 39.87], [-1.96, 2.25, 39.53], [-0.89, 8.18, 38.9], [-1.15, 2.4, 38.5], [-10.07, 2.79, 38.33], [-7.18, 0.73, 38.31], [-9.87, 0.31, 38.26], [-3.71, 1.96, 37.74], [-10.6, 0.28, 37.13], [-2.14, 8.21, 36.75], [-2.2, 6.9, 36.97], [-5.35, 0.4, 36.67], [-0.83, 1.96, 36.05], [-6.47, 0.31, 35.96], [-8.77, 0.81, 35.37], [-0.2, 7.05, 35.4], [-3.24, 2.2, 35.15], [-3.75, 8.03, 34.93], [-2.72, 1.78, 34.05], [-11.12, 0.87, 34.1], [-10.66, 2.05, 34.07], [-1.97, 6.87, 33.58], [-0.47, 3.62, 32.42], [-1.1, 6.1, 33.06], [-10.56, 6.36, 31.32], [-2.27, 0.48, 31.71], [-10.25, 3.74, 43.52], [-3.79, 5.63, 43.42], [-10.75, 4.81, 43.08], [-2.01, 4.17, 42.59], [-8.27, 7.15, 42.48], [-5.63, 4.66, 42.38], [-6.51, 2.06, 41.82], [-6.25, 4.5, 41.24], [-8.9, 4.95, 41.32], [-6.0, 7.03, 41.3], [-9.05, 2.29, 41.27], [-3.78, 4.01, 40.53], [-8.38, 2.5, 40.12], [-11.06, 4.77, 39.98], [-5.05, 1.95, 39.87], [-7.73, 6.41, 39.53], [-6.66, 4.03, 38.9], [-6.92, 6.56, 38.5], [-4.3, 6.95, 38.33], [-1.41, 4.89, 38.31], [-4.1, 4.47, 38.26], [-9.53, 6.16, 37.74], [-4.72, 4.24, 37.13], [-7.92, 4.13, 36.74], [-8.21, 2.8, 36.66], [-11.23, 4.59, 36.58], [-6.71, 6.14, 36.04], [-0.72, 4.46, 35.72], [-2.9, 4.62, 34.59], [-5.94, 2.86, 35.47], [-9.14, 6.62, 35.33], [-9.6, 4.2, 34.87], [-8.55, 6.84, 34.19], [-5.44, 4.85, 34.28], [-5.06, 6.09, 34.14], [-7.26, 1.73, 33.53], [-6.95, 7.71, 32.62], [-6.15, 1.99, 32.95], [-4.56, 3.73, 31.34], [-8.39, 3.23, 31.83]], "relaxed_positions_A": [[-7.53, 3.61, 6.88], [-3.53, 5.36, 7.78], [-4.33, 1.01, 8.02], [-4.94, 2.86, 8.2], [-5.46, 5.01, 8.24], [-7.21, 6.81, 9.26], [-6.83, 0.48, 9.38], [-6.31, 2.39, 9.64], [-5.8, 5.62, 10.2], [-5.54, 0.02, 10.83], [-4.56, 4.24, 10.84], [-5.8, 2.88, 11.55], [-6.26, 6.02, 12.1], [-6.75, 7.96, 12.31], [-7.21, 1.62, 12.37], [-5.29, 3.5, 13.42], [-4.83, 5.48, 13.48], [-4.33, 7.42, 13.72], [-3.87, 2.24, 14.22], [-7.43, 5.05, 14.94], [-6.47, 0.89, 14.94], [-3.87, 7.87, 15.65], [-4.33, 2.68, 16.15], [-4.83, 4.62, 16.39], [-5.29, 6.6, 16.45], [-7.21, 0.16, 17.5], [-6.75, 2.14, 17.56], [-6.25, 4.08, 17.79], [-5.79, 7.21, 18.3], [-5.51, 1.71, 19.01], [-4.55, 5.87, 19.01], [-5.79, 4.52, 19.72], [-6.25, 7.66, 20.23], [-6.75, 1.28, 20.47], [-7.21, 3.26, 20.53], [-5.29, 5.14, 21.57], [-4.83, 7.12, 21.63], [-4.33, 0.74, 21.87], [-3.87, 3.87, 22.38], [-7.43, 6.68, 23.09], [-6.47, 2.53, 23.09], [-3.87, 1.18, 23.8], [-4.33, 4.32, 24.31], [-4.83, 6.25, 24.54], [-5.29, 8.23, 24.6], [-7.16, 1.75, 25.64], [-6.72, 3.74, 25.67], [-6.24, 5.67, 25.93], [-5.73, 0.46, 26.48], [-5.39, 3.26, 27.02], [-4.55, 7.37, 27.21], [-5.81, 6.01, 27.87], [-6.03, 0.88, 28.41], [-6.46, 2.8, 28.57], [-7.1, 4.66, 28.6], [-5.5, 6.45, 29.8], [-4.67, 8.26, 30.0], [-3.72, 1.73, 30.57], [-4.16, 6.73, 32.13], [-6.71, 4.43, 31.75], [-3.68, 3.61, 6.88], [-11.22, 5.36, 7.78], [-0.49, 1.01, 8.02], [-1.09, 2.86, 8.2], [-1.61, 5.01, 8.24], [-3.37, 6.81, 9.26], [-2.99, 0.48, 9.38], [-2.47, 2.39, 9.64], [-1.96, 5.62, 10.2], [-1.69, 0.02, 10.83], [-0.71, 4.24, 10.84], [-1.95, 2.88, 11.55], [-2.41, 6.02, 12.1], [-2.91, 7.96, 12.31], [-3.36, 1.62, 12.37], [-1.44, 3.5, 13.42], [-0.98, 5.48, 13.48], [-0.48, 7.42, 13.72], [-0.02, 2.24, 14.22], [-3.59, 5.05, 14.94], [-2.62, 0.89, 14.94], [-0.02, 7.87, 15.65], [-0.48, 2.68, 16.15], [-0.98, 4.62, 16.39], [-1.44, 6.6, 16.45], [-3.36, 0.16, 17.5], [-2.91, 2.14, 17.56], [-2.4, 4.08, 17.79], [-1.94, 7.21, 18.3], [-1.66, 1.71, 19.01], [-0.7, 5.87, 19.01], [-1.94, 4.52, 19.72], [-2.4, 7.66, 20.23], [-2.91, 1.28, 20.47], [-3.36, 3.26, 20.53], [-1.44, 5.14, 21.57], [-0.98, 7.12, 21.63], [-0.48, 0.74, 21.87], [-0.02, 3.87, 22.38], [-3.59, 6.68, 23.09], [-2.62, 2.53, 23.09], [-0.02, 1.18, 23.8], [-0.48, 4.32, 24.31], [-0.98, 6.25, 24.54], [-1.44, 8.23, 24.6], [-3.37, 1.78, 25.65], [-2.95, 3.78, 25.76], [-2.44, 5.69, 25.85], [-1.98, 0.5, 26.46], [-1.86, 3.41, 27.37], [-0.85, 7.48, 27.31], [-2.46, 6.39, 28.01], [-2.6, 0.81, 28.3], [-2.87, 2.63, 28.88], [-3.13, 4.49, 29.77], [-0.71, 7.64, 30.74], [-11.29, 1.05, 30.62], [-10.5, 2.86, 30.76], [-1.13, 4.8, 29.63], [-2.73, 3.85, 32.56], [-11.37, 3.61, 6.88], [-7.38, 5.36, 7.78], [-8.18, 1.01, 8.02], [-8.79, 2.86, 8.2], [-9.3, 5.01, 8.24], [-11.06, 6.81, 9.26], [-10.68, 0.48, 9.38], [-10.16, 2.39, 9.64], [-9.65, 5.62, 10.2], [-9.38, 0.02, 10.83], [-8.41, 4.24, 10.84], [-9.64, 2.88, 11.55], [-10.1, 6.02, 12.1], [-10.6, 7.96, 12.31], [-11.06, 1.62, 12.37], [-9.14, 3.5, 13.42], [-8.68, 5.48, 13.48], [-8.17, 7.42, 13.72], [-7.72, 2.24, 14.22], [-11.28, 5.05, 14.94], [-10.32, 0.89, 14.94], [-7.72, 7.87, 15.65], [-8.17, 2.68, 16.15], [-8.68, 4.62, 16.39], [-9.14, 6.6, 16.45], [-11.06, 0.16, 17.5], [-10.6, 2.14, 17.56], [-10.1, 4.08, 17.79], [-9.64, 7.21, 18.3], [-9.36, 1.71, 19.01], [-8.39, 5.87, 19.01], [-9.64, 4.52, 19.72], [-10.1, 7.66, 20.23], [-10.6, 1.28, 20.47], [-11.06, 3.26, 20.53], [-9.14, 5.14, 21.57], [-8.68, 7.12, 21.63], [-8.17, 0.74, 21.87], [-7.72, 3.87, 22.38], [-11.28, 6.68, 23.09], [-10.32, 2.53, 23.09], [-7.72, 1.18, 23.8], [-8.17, 4.32, 24.31], [-8.68, 6.25, 24.54], [-9.14, 8.23, 24.6], [-11.07, 1.87, 25.64], [-10.63, 3.85, 25.7], [-10.11, 5.79, 25.96], [-9.62, 0.66, 26.43], [-9.29, 3.49, 27.03], [-8.38, 7.62, 27.12], [-9.63, 6.33, 27.86], [-9.85, 1.25, 28.34], [-10.11, 3.16, 28.75], [-10.69, 5.08, 29.24], [-9.08, 6.95, 29.72], [-8.22, 0.42, 29.99], [-7.47, 2.24, 30.21], [-7.76, 5.65, 30.56], [-10.1, 4.63, 32.65], [-4.44, 7.86, 43.45], [-9.52, 1.44, 43.34], [-4.94, 0.62, 43.01], [-7.74, -0.03, 42.52], [-2.47, 2.96, 42.4], [-11.37, 0.47, 42.3], [-0.7, 6.18, 41.75], [-0.45, 0.31, 41.17], [-3.09, 0.76, 41.25], [-0.19, 2.84, 41.23], [-3.24, 6.41, 41.19], [-9.52, 8.13, 40.46], [-2.57, 6.62, 40.04], [-5.25, 0.58, 39.9], [-10.78, 6.07, 39.79], [-1.93, 2.21, 39.46], [-0.85, 8.15, 38.83], [-1.11, 2.36, 38.42], [-10.03, 2.75, 38.25], [-7.14, 0.69, 38.23], [-9.84, 0.27, 38.19], [-3.69, 1.97, 37.68], [-10.53, 0.33, 37.04], [-2.08, 8.18, 36.63], [-2.16, 6.88, 36.91], [-5.33, 0.24, 36.58], [-0.82, 1.92, 35.93], [-6.48, 0.26, 35.93], [-8.74, 0.79, 35.26], [-0.2, 7.02, 35.33], [-3.3, 2.15, 35.12], [-3.74, 7.96, 34.84], [-2.78, 1.72, 34.02], [-11.1, 0.81, 34.04], [-10.64, 2.0, 33.93], [-1.95, 6.83, 33.54], [-0.51, 3.6, 32.32], [-1.08, 6.09, 33.0], [-10.61, 6.31, 31.22], [-2.25, 0.45, 31.72], [-10.21, 3.7, 43.45], [-3.75, 5.6, 43.34], [-10.71, 4.77, 43.01], [-1.97, 4.13, 42.52], [-8.24, 7.12, 42.4], [-5.6, 4.62, 42.3], [-6.47, 2.02, 41.75], [-6.22, 4.47, 41.17], [-8.86, 4.92, 41.25], [-5.96, 7.0, 41.23], [-9.01, 2.25, 41.19], [-3.75, 3.97, 40.46], [-8.34, 2.46, 40.04], [-11.02, 4.73, 39.9], [-5.01, 1.91, 39.79], [-7.7, 6.37, 39.46], [-6.62, 3.99, 38.83], [-6.88, 6.52, 38.42], [-4.26, 6.91, 38.25], [-1.37, 4.85, 38.23], [-4.07, 4.43, 38.19], [-9.5, 6.12, 37.67], [-4.76, 4.24, 37.07], [-8.1, 4.12, 36.85], [-8.21, 2.84, 36.47], [-11.22, 4.58, 36.52], [-6.63, 6.15, 35.93], [-0.73, 4.39, 35.7], [-2.94, 4.55, 34.58], [-5.89, 2.77, 35.36], [-9.12, 6.57, 35.21], [-9.68, 4.18, 34.79], [-8.48, 6.79, 34.12], [-5.46, 4.79, 34.19], [-5.11, 6.04, 33.97], [-7.15, 1.5, 33.4], [-6.87, 7.48, 32.46], [-6.07, 1.87, 32.84], [-4.59, 3.65, 31.38], [-8.46, 3.09, 31.85]], "largest_force_eV_per_A": 0.134}, "notes_on_the_results": {"warnings": ["Alone, the slab of Au₂O₃ has states deep in its gap, as a face that isn't fully reconstructed does. Its bare levels, the dipole and the work may therefore be far from a real surface's, and so may the line-up where the crystals hardly bond.", "The joined cell has rearranged, moving an atom of Au in Au₂O₃ by 2.0 Å and an atom of Y in Y₂C₃ by 2.3 Å, and another search could end elsewhere.", "The crystals have begun to react or mix, and the values include that. These atoms have lost at least half of their shortest bonds to their own crystal, and are bonded to the other: 1 Au of Au₂O₃ (from O to C), 3 O of Au₂O₃ (from Au to Y) and 2 Y of Y₂C₃ (from C to O).", "In the joined cell, through much of the slab of Y₂C₃, some distances between neighbours have changed by about 0.3 Å beyond any strain, so it may no longer have the structure that is named."]}, "run_times": ["structure search with the learned potential PET-MAD and D3 (260 atoms): 1,177 s on 16 vCPUs (Intel Xeon).", "r²SCAN+rVV10 potentials and edges of a bulk crystal in our DFT code (10 atoms): 10 s on 16 vCPUs (AMD EPYC).", "HSE06 band edges of a bulk crystal in our DFT code (10 atoms): 13 s on 16 vCPUs (AMD EPYC).", "r²SCAN+rVV10 relaxation of a slab in our DFT code, 3 runs (180 to 260 atoms): 555 to 2,456 s each on 16 vCPUs (AMD EPYC).", "r²SCAN+rVV10 single point of a slab in our DFT code, 2 runs (260 atoms): 518 to 575 s each on 60 vCPUs (AMD EPYC, Intel Xeon).", "r²SCAN+rVV10 single point of a slab in our DFT code (180 atoms): 476 s on 16 vCPUs (Intel Xeon).", "r²SCAN+rVV10 relaxation of a slab in our DFT code, 2 runs (80 atoms): 268 to 604 s each on 16 vCPUs (AMD EPYC).", "r²SCAN+rVV10 single point of a slab in our DFT code, 2 runs (80 atoms): 171 to 251 s each on 16 vCPUs (AMD EPYC)."]}